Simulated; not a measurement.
{"material": "Fm-3m Li₃Sb(111) on I4₁22 CdAs₂(100)", "family": "junctions of semiconductors and insulators", "design": {"substrate": "CdAs2", "film": "Li3Sb", "fit": 1}, "method": "One abrupt interface between two stoichiometric slabs in vacuum, at 0 K, with the film strained to the substrate. Indices are on the axes of each space group's standard setting. Each crystal was relaxed beforehand in r²SCAN+rVV10 in VASP. The learned potential PET-MAD ranked its faces and endings, and with D3 chose the arrangement, and but for magnetic metals and some other magnets set the film's thinning and inner displacements and each slab's far face, which DFT holds as they are. r²SCAN+rVV10 in our DFT code (PAW, 480 eV, dipole correction) relaxed up to 6 Å on each side of the interface, and the same atoms of each slab alone, for up to three pairs of endings. The values are those of the pair with the highest work of separation less the cost of its two cuts, which is the potential's less what the bare slabs gain in DFT. Band edges are those of the unstrained bulk crystals in HSE06, plus any spin–orbit shift from r²SCAN in VASP, lined up by the atoms' potentials in each slab's middle, and followed to the interface along any field there.", "check_against_measurements": {"summary": "The valence offsets were compared with published measurements on 103 pairs, whatever face was measured, and the conduction offsets on 40, many of them derived from measured gaps. They were 0.91 and 0.93 eV off (root mean square). Half of the valence offsets were within 0.38 eV, but 19 missed by over 1 eV, and the worst by 3.9 eV. Sorted afterwards, those with a face that is said to be made neutral by a partly filled plane, or with a warning of a field, did no better than predicting no change, and those with a gap of over 6 eV were about 1.2 eV off. The work and the dipole are unchecked. About a fifth of the library was added after this comparison: most of its magnets, ordered alloys and semimetals, every crystal of over 24 atoms, and those with Pr, Nd or a noble gas.", "properties": {"valence offset": {"bar": "missed, with a mean error in a change of 0.92 eV, against a bar of 0.35 and 1.76 for predicting no change", "least_change_taken_as_resolved": "0.95 eV"}, "conduction offset": {"bar": "missed, with a mean error in a change of 0.70 eV, against a bar of 0.35 and 1.42 for predicting no change", "least_change_taken_as_resolved": "0.95 eV"}}}, "known_limit": "Our DFT code often warns that a k-mesh, which is shifted off Γ, lacks the crystal's symmetry. For 107 bulk crystals with that warning, the HSE06 gaps were within 0.1 eV of VASP's. Its effect on the slabs is untested.", "warnings": ["Nothing tests how far the two crystals would react in time, or whether this interface could be grown. Other faces, endings or oxygen contents can give very different values."], "caution": "Some of these results are doubtful; see the notes after them.", "substrate": {"formula": "CdAs2", "space_group": "I4_122", "lattice_lengths_A": [7.997, 7.997, 4.701], "face": "(100)", "cells_in_the_ending": 1, "outer_planes_before_relaxing": "Cd, As at 0.5 Å, As₂ at 2.0 Å (the cut goes through a plane of Cd₂, and leaves it partly filled, with Cd)", "on_the_relaxed_bare_face": "each element's outermost atom lies at a depth of 0.0 Å for Cd and 0.1 Å for As", "hse06_gap_eV": 0.91, "r2scan_rvv10_gap_without_spin_orbit_coupling_eV": 0.6, "spin_orbit_coupling_included": true, "bare_ionisation_energy_eV": 4.5, "bare_electron_affinity_eV": 3.59}, "film": {"formula": "Li3Sb", "space_group": "Fm-3m", "lattice_lengths_A": [6.526, 6.526, 6.526], "face": "(111)", "cells_in_the_ending": 2, "outer_planes_before_relaxing": "Li, Li₂ at 0.9 Å, Sb₂ at 1.9 Å, Li₂ at 2.8 Å", "on_the_relaxed_bare_face": "each element's outermost atom lies at a depth of 0.0 Å for Li and 1.2 Å for Sb", "note": "The lattice lengths are the unstrained crystal's, and the bare levels the strained film's.", "hse06_gap_eV": 1.03, "r2scan_rvv10_gap_without_spin_orbit_coupling_eV": 1.08, "spin_orbit_coupling_included": true, "bare_ionisation_energy_eV": 3.2, "bare_electron_affinity_eV": 2.17}, "fit": "2 cells of Li₃Sb(111) on 1 of CdAs₂(100), with [1-10] along [001], in 37.6 Å² and 84 atoms; the film is strained by +1.9% and +0.1% in the plane and +0.2% along its normal", "values": {"valence_offset_eV": 0.67, "conduction_offset_eV": 0.79, "work_of_separation_J_per_m2": 0.97, "shortest_distance_across_A": 2.55, "interface_dipole_eV": -0.63, "alignment": "staggered (type II), with the lower conduction edge in CdAs₂ and the higher valence edge in Li₃Sb"}, "standard_errors": {}, "definitions": {"valence_offset_eV": "The film's valence edge less the substrate's.", "conduction_offset_eV": "The film's conduction edge less the substrate's.", "work_of_separation_J_per_m2": "The energy to part the interface into two relaxed slabs, with the film still strained.", "shortest_distance_across_A": "The shortest distance between an atom of the substrate and one of the film.", "interface_dipole_eV": "How far joining raises the film's levels against the substrate's, from where a common vacuum level puts them."}, "search": ["the learned potential PET-MAD, with D3's dispersion, relaxed 32 placings, and has a work of separation of 1.11 J/m² for this one", "CdAs₂ ends, before relaxing and in one cell of its face, in Cd, As at 0.5 Å, As₂ at 2.0 Å (the cut goes through a plane of Cd₂, and leaves it partly filled, with Cd)", "Li₃Sb(111) is made neutral by a partly filled outer plane, and ends, before relaxing and in 2 cells of its face, in Li, Li₂ at 0.9 Å, Sb₂ at 1.9 Å, Li₂ at 2.8 Å"], "other_endings": [], "bonding": "shortest distance across 2.55 Å (Li–As, the film's atom first); contacts within 1.17 times their covalent radii and 0.7 Å of both atoms' shortest: Li–As 8.0 per nm² at 2.55–2.79 Å, Sb–Cd 2.7 per nm² at 2.76 Å", "structure": {"cell_A": [[4.701, 0.0, 0.0], [0.0, 7.997, 0.0], [0.0, 0.0, 60.48]], "symbols": "Cd As As As As Cd Cd As As As As Cd Cd As As As As Cd Cd As As As As Cd Cd As As As As Cd Cd As As As As Cd Li Li Li Sb Sb Li Li Li Li Li Li Sb Sb Li Li Li Li Li Li Sb Sb Li Li Li Li Li Li Sb Sb Li Li Li Li Li Li Sb Sb Li Li Li Li Li Li Sb Sb Li Li Li", "substrate_atoms": 36, "positions_from_the_learned_potential_A": [[0.08, 0.51, 6.98], [1.99, 2.21, 7.07], [0.59, 3.61, 8.51], [2.85, 0.55, 8.68], [4.16, 2.1, 10.08], [2.3, 4.06, 10.5], [1.09, 0.09, 10.76], [4.11, 5.99, 11.12], [2.94, 7.51, 12.62], [0.59, 4.48, 12.62], [1.76, 6.0, 14.13], [4.7, 0.0, 14.62], [3.53, 4.0, 14.62], [1.76, 2.0, 15.1], [0.59, 3.51, 16.62], [2.94, 0.48, 16.62], [4.11, 2.0, 18.13], [2.35, 4.0, 18.62], [1.18, 0.0, 18.62], [4.11, 6.0, 19.1], [2.94, 7.51, 20.62], [0.59, 4.48, 20.62], [1.76, 6.0, 22.13], [4.7, 0.0, 22.62], [3.53, 4.0, 22.62], [1.76, 2.0, 23.1], [0.59, 3.51, 24.61], [2.94, 0.48, 24.61], [4.12, 2.0, 26.12], [2.41, 4.07, 26.52], [1.24, 0.05, 26.69], [4.11, 6.07, 27.13], [2.97, 7.58, 28.71], [0.58, 4.43, 28.53], [1.73, 5.97, 30.0], [3.75, 4.45, 30.74], [1.3, 3.27, 53.5], [1.29, 0.43, 53.04], [3.65, 4.78, 52.97], [1.3, 5.84, 52.09], [3.65, 2.0, 52.36], [1.3, 3.2, 51.06], [3.65, 7.28, 51.47], [1.31, 0.39, 50.17], [3.65, 4.66, 50.26], [1.29, 5.81, 49.29], [3.65, 1.87, 49.4], [1.29, 3.16, 48.38], [3.64, 7.16, 48.38], [1.29, 0.5, 47.44], [3.64, 4.5, 47.44], [1.29, 5.83, 46.5], [3.64, 1.83, 46.5], [1.29, 3.16, 45.55], [3.64, 7.16, 45.55], [1.29, 0.5, 44.61], [3.64, 4.5, 44.61], [1.29, 5.83, 43.67], [3.64, 1.83, 43.67], [1.29, 3.16, 42.72], [3.64, 7.16, 42.72], [1.29, 0.5, 41.78], [3.64, 4.5, 41.78], [1.29, 5.83, 40.84], [3.64, 1.83, 40.84], [1.29, 3.16, 39.89], [3.64, 7.16, 39.89], [1.29, 0.5, 38.95], [3.64, 4.5, 38.95], [1.29, 5.83, 38.0], [3.64, 1.83, 38.0], [1.29, 3.14, 37.1], [3.65, 7.14, 37.07], [1.33, 0.47, 36.12], [3.62, 4.46, 36.25], [1.2, 5.83, 35.2], [3.79, 1.78, 35.22], [1.35, 3.07, 34.17], [3.56, 7.14, 34.1], [1.17, 0.45, 33.32], [3.72, 4.39, 33.51], [1.4, 5.79, 32.51], [3.49, 1.73, 32.56], [0.27, 7.94, 30.59]], "relaxed_positions_A": [[0.08, 0.51, 6.98], [1.99, 2.21, 7.07], [0.59, 3.61, 8.51], [2.85, 0.55, 8.68], [4.16, 2.1, 10.08], [2.3, 4.06, 10.5], [1.09, 0.09, 10.76], [4.11, 5.99, 11.12], [2.94, 7.51, 12.62], [0.59, 4.48, 12.62], [1.76, 6.0, 14.13], [4.7, 0.0, 14.62], [3.53, 4.0, 14.62], [1.76, 2.0, 15.1], [0.59, 3.51, 16.62], [2.94, 0.48, 16.62], [4.11, 2.0, 18.13], [2.35, 4.0, 18.62], [1.18, 0.0, 18.62], [4.11, 6.0, 19.1], [2.94, 7.51, 20.62], [0.59, 4.48, 20.62], [1.76, 6.0, 22.13], [4.7, 0.0, 22.62], [3.53, 4.0, 22.62], [1.76, 2.0, 23.1], [0.59, 3.51, 24.61], [2.94, 0.48, 24.61], [4.12, 2.0, 26.13], [2.39, 4.06, 26.52], [1.23, 0.05, 26.69], [4.11, 6.04, 27.11], [2.99, 7.58, 28.68], [0.59, 4.43, 28.53], [1.73, 5.98, 29.99], [3.76, 4.47, 30.75], [1.3, 3.26, 53.55], [1.29, 0.41, 53.09], [3.65, 4.77, 53.02], [1.3, 5.83, 52.14], [3.65, 1.99, 52.4], [1.3, 3.19, 51.1], [3.65, 7.27, 51.52], [1.31, 0.38, 50.21], [3.65, 4.65, 50.31], [1.29, 5.8, 49.34], [3.65, 1.86, 49.45], [1.29, 3.15, 48.43], [3.64, 7.15, 48.43], [1.29, 0.49, 47.49], [3.64, 4.48, 47.49], [1.29, 5.82, 46.54], [3.64, 1.82, 46.54], [1.29, 3.15, 45.6], [3.64, 7.15, 45.6], [1.29, 0.49, 44.66], [3.64, 4.48, 44.66], [1.29, 5.82, 43.71], [3.64, 1.82, 43.71], [1.29, 3.15, 42.77], [3.64, 7.15, 42.77], [1.29, 0.49, 41.83], [3.64, 4.48, 41.83], [1.29, 5.82, 40.88], [3.64, 1.82, 40.88], [1.29, 3.15, 39.94], [3.64, 7.15, 39.94], [1.29, 0.49, 39.0], [3.64, 4.48, 39.0], [1.29, 5.82, 38.05], [3.64, 1.82, 38.05], [1.29, 3.14, 37.11], [3.64, 7.14, 37.07], [1.32, 0.47, 36.14], [3.62, 4.46, 36.27], [1.2, 5.82, 35.25], [3.78, 1.78, 35.25], [1.34, 3.08, 34.19], [3.56, 7.15, 34.1], [1.17, 0.47, 33.3], [3.71, 4.4, 33.5], [1.39, 5.79, 32.53], [3.5, 1.77, 32.55], [0.25, 7.95, 30.62]], "largest_force_eV_per_A": 0.049}, "notes_on_the_results": {"warnings": ["CdAs₂'s bare levels, and so the dipole, are those of its partly filled plane, and may be far from a real surface's. So may the line-up, where the crystals hardly bond.", "Li₃Sb's bare levels, and so the dipole, are those of its partly filled plane, and may be far from a real surface's. So may the line-up, where the crystals hardly bond.", "The joined cell has rearranged, moving an atom of Li in Li₃Sb by 1.7 Å, and another search could end elsewhere.", "The crystals have begun to react or mix, and the values include that. These atoms have lost at least half of their shortest bonds to their own crystal, and are bonded to the other: 1 Li of Li₃Sb (from Li to As)."]}, "run_times": ["structure search with the learned potential PET-MAD and D3 (84 atoms): 101 s on 16 vCPUs (Intel Xeon).", "r²SCAN+rVV10 potentials and edges of a bulk crystal in our DFT code, 2 runs (4 to 6 atoms): 6 to 7 s each on 16 vCPUs (AMD EPYC).", "HSE06 band edges of a bulk crystal in our DFT code, 2 runs (4 to 6 atoms): 6 to 24 s each on 16 vCPUs (AMD EPYC).", "r²SCAN+rVV10 relaxation of a slab in our DFT code, 3 runs (36 to 84 atoms): 31 to 363 s each on 16 vCPUs (AMD EPYC, Intel Xeon).", "r²SCAN+rVV10 single point of a slab in our DFT code, 3 runs (36 to 84 atoms): 27 to 204 s each on 16 vCPUs (AMD EPYC, Intel Xeon)."]}